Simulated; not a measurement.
{"series": "Adsorption of the hydrides of C, N, O and F on zinc-blende ZnS(110), with one H₂S for each top Zn, a third of them split into SH and H", "what_changes": "the element", "about": "These values are gathered from the members' own records, and the series may have further members that aren't given here. A pair of members is compared in the methods that have both. The methods disagree on it if two put it in opposite orders, each by more than any stated margin, and it's otherwise too close to tell if one is within that margin. Signs are counted likewise. A percentage is null where the mean size is within the margin. Agreement between methods doesn't show that they're right.", "quantities": [{"quantity": "adsorption energy, in eV", "methods_and_checks": ["Plane-wave PAW DFT, with one adsorbate in a periodic slab's cell. A learned potential proposed the poses, r²SCAN+rVV10 relaxed the best, and the other functionals took its lowest structure, which they relaxed again on metals and left as it was elsewhere, so another form may be lower in them. Each value is for the lowest structure found in which the adsorbate stays whole, counted from the clean slab and the free adsorbate, and is negative for binding. A member that reacted in every start, or in effect in its lowest structure, is missing. Reactions weren't searched for and no barrier was calculated, so a member with no remark on a lower product may be only metastable too. Members can also differ in their cell, as each one's coverage shows, and unlike surfaces in their slab's thickness and in how fully they're ended."], "members": [{"member": "CH4", "note": "0.8 per nm²; no bond to the surface; counted from another form of the clean slab, 0.06 eV below its first in r²SCAN+rVV10; its class is unchecked against measurements", "r²SCAN+rVV10": -0.18, "rev-vdW-DF2": -0.15, "RPBE-D3": -0.17, "HSE06-D3": -0.18, "ωB97M-V": -0.2}, {"member": "NH3", "note": "0.8 per nm²; hydrogen-bonded; counted from a metastable form of the clean slab; the search also met a lower product of a reaction, at -0.97 eV in r²SCAN+rVV10; its class is unchecked against measurements", "r²SCAN+rVV10": -0.48, "rev-vdW-DF2": -0.45, "RPBE-D3": -0.47, "HSE06-D3": -0.48, "ωB97M-V": -0.38}, {"member": "H2O", "note": "0.8 per nm²; hydrogen-bonded; counted from a metastable form of the clean slab; its class is unchecked against measurements", "r²SCAN+rVV10": -0.51, "rev-vdW-DF2": -0.47, "RPBE-D3": -0.43, "HSE06-D3": -0.5, "ωB97M-V": -0.51}, {"member": "HF", "note": "0.8 per nm²; hydrogen-bonded; counted from a metastable form of the clean slab; its class is unchecked against measurements", "r²SCAN+rVV10": -0.56, "rev-vdW-DF2": -0.52, "RPBE-D3": -0.45, "HSE06-D3": -0.52, "ωB97M-V": -0.5}], "agreement": {"margin": 0.05, "all methods": {"on_each_member's_sign": {"agree": 4, "disagree": 0}, "on_each_pair's_order": {"agree": 3, "disagree": 0, "too_close_to_tell": 3}}, "rev-vdW-DF2 against r²SCAN+rVV10": {"on_each_member's_sign": {"agree": 4, "disagree": 0}, "on_each_pair's_order": {"agree": 4, "disagree": 0, "too_close_to_tell": 2}, "mean_difference": 0.035, "mean_absolute_difference_as_percent_of_the_mean_size": 8.1, "mean_absolute_difference_in_changes_between_members_as_percent_of_their_mean_size": 3.4}, "RPBE-D3 against r²SCAN+rVV10": {"on_each_member's_sign": {"agree": 4, "disagree": 0}, "on_each_pair's_order": {"agree": 3, "disagree": 0, "too_close_to_tell": 3}, "mean_difference": 0.0525, "mean_absolute_difference_as_percent_of_the_mean_size": 12.1, "mean_absolute_difference_in_changes_between_members_as_percent_of_their_mean_size": 31.6}, "HSE06-D3 against r²SCAN+rVV10": {"on_each_member's_sign": {"agree": 4, "disagree": 0}, "on_each_pair's_order": {"agree": 3, "disagree": 0, "too_close_to_tell": 3}, "mean_difference": 0.0125, "mean_absolute_difference_as_percent_of_the_mean_size": 2.9, "mean_absolute_difference_in_changes_between_members_as_percent_of_their_mean_size": 11.1}, "ωB97M-V against r²SCAN+rVV10": {"on_each_member's_sign": {"agree": 4, "disagree": 0}, "on_each_pair's_order": {"agree": 4, "disagree": 0, "too_close_to_tell": 2}, "mean_difference": 0.035, "mean_absolute_difference_as_percent_of_the_mean_size": 10.4, "mean_absolute_difference_in_changes_between_members_as_percent_of_their_mean_size": 35.9}}}]}